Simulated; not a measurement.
{"series": "Adsorption of butyl compounds, BuX, on amorphous Al₂O₃ with 7.2 OH per nm²", "what_changes": "the head group X", "about": "These values are gathered from the members' own records, and the series may have further members that aren't given here. A pair of members is compared in the methods that have both. The methods disagree on it if two put it in opposite orders, each by more than any stated margin, and it's otherwise too close to tell if one is within that margin. Signs are counted likewise. A percentage is null where the mean size is within the margin. Agreement between methods doesn't show that they're right.", "quantities": [{"quantity": "adsorption energy, in eV", "methods_and_checks": ["Plane-wave PAW DFT, with one adsorbate in a periodic slab's cell. A learned potential proposed the poses, r²SCAN+rVV10 relaxed the best, and the other functionals took its lowest structure, which they relaxed again on metals and left as it was elsewhere, so another form may be lower in them. Each value is for the lowest structure found in which the adsorbate stays whole, counted from the clean slab and the free adsorbate, and is negative for binding. A member that reacted in every start, or in effect in its lowest structure, is missing. Reactions weren't searched for and no barrier was calculated, so a member with no remark on a lower product may be only metastable too. Members can also differ in their cell, as each one's coverage shows, and unlike surfaces in their slab's thickness and in how fully they're ended."], "members": [{"member": "BuNH2", "note": "0.9 per nm²; N bonded to the surface's Al at 2.06 Å; counted from a metastable form of the clean slab; its class is unchecked against measurements", "r²SCAN+rVV10": -1.68, "rev-vdW-DF2": -1.57, "RPBE-D3": -1.61, "HSE06-D3": -1.69, "ωB97M-V": -1.74}, {"member": "BuOH", "note": "0.9 per nm²; O bonded to the surface's Al at 1.99 Å; counted from a metastable form of the clean slab; its class is unchecked against measurements", "r²SCAN+rVV10": -1.32, "rev-vdW-DF2": -1.19, "RPBE-D3": -1.18, "HSE06-D3": -1.3, "ωB97M-V": -1.36}, {"member": "BuPO3H2", "note": "0.5 per nm²; O bonded to the surface's Al at 1.85 Å, hydrogen-bonded; counted from a metastable form of the clean slab; its class is unchecked against measurements", "r²SCAN+rVV10": -2.61, "rev-vdW-DF2": -2.39, "RPBE-D3": -2.27, "HSE06-D3": -2.59, "ωB97M-V": -2.55}], "agreement": {"margin": 0.05, "all methods": {"on_each_member's_sign": {"agree": 3, "disagree": 0}, "on_each_pair's_order": {"agree": 3, "disagree": 0}}, "rev-vdW-DF2 against r²SCAN+rVV10": {"on_each_member's_sign": {"agree": 3, "disagree": 0}, "on_each_pair's_order": {"agree": 3, "disagree": 0}, "mean_difference": 0.153, "mean_absolute_difference_as_percent_of_the_mean_size": 8.2, "mean_absolute_difference_in_changes_between_members_as_percent_of_their_mean_size": 8.5}, "RPBE-D3 against r²SCAN+rVV10": {"on_each_member's_sign": {"agree": 3, "disagree": 0}, "on_each_pair's_order": {"agree": 3, "disagree": 0}, "mean_difference": 0.183, "mean_absolute_difference_as_percent_of_the_mean_size": 9.8, "mean_absolute_difference_in_changes_between_members_as_percent_of_their_mean_size": 20.9}, "HSE06-D3 against r²SCAN+rVV10": {"on_each_member's_sign": {"agree": 3, "disagree": 0}, "on_each_pair's_order": {"agree": 3, "disagree": 0}, "mean_difference": 0.01, "mean_absolute_difference_as_percent_of_the_mean_size": 0.9, "mean_absolute_difference_in_changes_between_members_as_percent_of_their_mean_size": 2.3}, "ωB97M-V against r²SCAN+rVV10": {"on_each_member's_sign": {"agree": 3, "disagree": 0}, "on_each_pair's_order": {"agree": 3, "disagree": 0}, "mean_difference": -0.0133, "mean_absolute_difference_as_percent_of_the_mean_size": 2.9, "mean_absolute_difference_in_changes_between_members_as_percent_of_their_mean_size": 9.3}}}]}